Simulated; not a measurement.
{"formula": "Ca13Pt2", "space_group": "P-1", "property": "Bader charges", "method": {"name": "r²SCAN, with Bader's analysis of an all-electron density by linearised augmented plane waves (LAPW), on the structure that was relaxed by PAW", "program": "The DFT code, after a first analysis in the DFT code", "known_error": "LAPW is used since a first analysis by PAW showed a very flat density between the atoms. There a small change of the density can create, remove or multiply the electrons outside the atoms, and the DFT code warns that even a small error or strain can change an atom's charge by over 1 e. We give no figure for LAPW's own error, and these values are for one functional, one volume and one k-mesh, and for its default basis. A larger basis can still change or remove a faint maximum."}, "notes": ["Sites are numbered by element in the order of the structure's list, and are given only where an element's atoms differ by 0.05 e or more.", "A Bader charge is not an oxidation state: in a salt it's usually smaller, and in an alloy it also counts how the atoms share the space.", "Our own script averages the atoms' charges, and gives any maximum of the density on a bond between two like atoms of a non-metal or metalloid to those atoms.", "Electrons between the atoms, as in an electride, count as an atom's unless the density has a maximum there.", "The values leave out spin–orbit coupling."], "values": {"mean_charges_e": {"Ca": 0.58, "Pt": -3.5}, "charges_of_unlike_sites_e": {"Ca1": 1.16, "Ca2": 0.82, "Ca3": 0.84, "Ca4": -0.93, "Ca5": 0.81, "Ca6": 0.8, "Ca7": 0.85}, "mean_basin_volumes_Å3": {"Ca": 33.4, "Pt": 68.2}, "electrons_outside_the_atoms_per_formula_unit": 0.53}, "structure": {"cell": {"a": 6.907, "b": 8.892, "c": 10.537, "alpha": 65.18, "beta": 83.83, "gamma": 82.66}, "sites": [["Ca", "1a", 0, 0, 0], ["Ca", "2i", 0.079, 0.8462, 0.693], ["Ca", "2i", 0.1516, 0.6931, 0.3838], ["Ca", "2i", 0.2318, 0.5374, 0.0768], ["Ca", "2i", 0.3065, 0.3838, 0.7697], ["Ca", "2i", 0.3823, 0.2311, 0.4622], ["Ca", "2i", 0.4633, 0.0762, 0.155], ["Pt", "2i", 0.1931, 0.1158, 0.7297]], "relaxed_in": "r²SCAN", "starting_structure": "a guess, made by putting other elements into a known structure and scaling its cell"}, "ground_state": {"method": "r²SCAN", "program": "dft", "energy_above_hull_meV_per_atom": null, "magnetic_order": null}, "notes_on_the_results": {"notes": ["The density has maxima away from the nuclei, whose 0.53 electrons per formula unit belong to no atom.", "Those maxima are faint: on the way to a nearby nucleus the density falls by at most 0.27%. The charges of a formula unit's atoms add up to the electrons outside the atoms, and so depend on them too.", "No other run in this record confirms LAPW's figures."]}, "run_times": {"this_property": ["r²SCAN single point with Bader charges (15 atoms, 175 k-points): 41 s on 16 vCPUs (AMD EPYC).", "r²SCAN all-electron LAPW single point with Bader charges (15 atoms, 175 k-points): 15 min on 4 vCPUs (Intel Xeon).", "Together these used 69 vCPU-minutes."]}}